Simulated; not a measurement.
{"property": "nucleation of a metal on a surface: a small cluster, flat against heaped", "metal": "Ag", "atoms": 5, "substrate": "monolayer WS₂", "series": ["Ag clusters on monolayer WS₂, by the number of atoms", "Clusters of 5 atoms on monolayer WS₂, by the metal", "Clusters of 5 Ag atoms, by the substrate"], "slab": "It's one free-standing layer. Its cell has 48 atoms.", "method": "Plane-wave PAW DFT, with a dipole correction, a 2×2 k-mesh and 0.03 eV of Gaussian smearing, from which the energies are extrapolated to none. r²SCAN+rVV10 (cutoff 450 eV) chose the structures. PBEsol (420 eV) and rev-vdW-DF2 (420 eV) relaxed those again wherever they give a value, with no wider search. Each of these has its own lattice constant. In the DFT code each final energy had a search for lower electronic states with collinear spins, which doesn't try every magnetic order. There is no spin–orbit, zero-point or thermal term, and no vibrations were calculated. The free atom is in each method's lowest state, which needn't be the real atom's.", "search": "The learned potentials PET-MAD-S v1.6.0 and PET-OMat-S v1.0.0 (with D3) and a third one relaxed 486 random, grown and altered starts, and any that split or came within 4.3 Å of its periodic image was dropped. r²SCAN+rVV10 at 450 eV on a 1×1 k-mesh shifted off Γ began to relax 14 of their low structures, and went on with 8, of which 4 had the full settings. A potential also chose some of the relaxations' steps, but every structure here ends on DFT's own forces (at most 0.06 eV/Å, or 0.08 in the other relaxed methods).", "definitions": "A cluster is heaped if an atom sits on top of others, or stands over 1.2 Å above one and clearly further from the slab, so an upright one counts. Any other is called flat, and can be tilted, puckered or even three-dimensional. Either may be a saddle. One under which a bond of the slab has parted counts apart, as reacted. Reactions, alloying and defects weren't searched for. But for their difference, the energies are of the lower of flat and heaped, and a positive binding is a gain.", "known_errors": "This method missed our own marks against measurements. In r²SCAN+rVV10, dimers' binding on metals had a median error of 47% (0.09 eV; always guessing the measured median gives 34%), too strong in 6 of 14, with the right sign in 10 of 11 changes over 0.1 eV. Lone atoms' binding, nearly all on metals, had a median error of 26% (0.53 eV; always guessing the measured median gives 15%), too strong in 21 of 26, with the right sign in 48 of 62 changes over 0.1 eV. Whether the flat cluster of six is the lower gave the observed wetting in 50 of 59 pairs, and wrongly said 'wets' in 9 and 'does not wet' in 0, while guessing that metals alone are wetted gets 50. No nitride, silica or passivated face was among these. A search of twice the effort from another seed, on 25 random pairs of this sort, ended over 0.1 eV lower for 8 of 129 structures and as much higher for 1 (by at most 1.2 eV, or 11% of that one's binding against free atoms). It found 6 forms that the first hadn't, and missed 3. With a denser mesh (and a metal one layer thicker) or a wider sheet, the binding per atom of 12 clusters of four against free atoms moved by at most 0.09 eV (2%). Heaped less flat moved by at most 0.11 eV (10% of its mean size), but for one case whose new search missed the lowest heap, by 2.0 eV.", "doubts": ["Some of these results are doubtful; see the notes after them."], "note": "Its flat form's atoms differ in height by 1.1 Å, so that form isn't a level layer.", "energies_eV": {"heaped less flat, for the whole cluster (positive if flat is lower)": {"r²SCAN+rVV10": 0.07, "PBEsol": 0.03}, "binding per atom, against lone adatoms": {"r²SCAN+rVV10": 1.04, "PBEsol": 1.04, "rev-vdW-DF2": 0.97}, "binding of the last atom, against a lone adatom": {"r²SCAN+rVV10": 1.41, "PBEsol": 1.37, "rev-vdW-DF2": 1.26}, "energy per atom over the bulk metal": {"r²SCAN+rVV10": 1.42, "PBEsol": 1.37, "rev-vdW-DF2": 1.22}, "binding per atom, against free atoms": {"r²SCAN+rVV10": 1.75, "PBEsol": 1.72, "rev-vdW-DF2": 1.55}, "binding against two clusters, of 3 and 2 atoms": {"r²SCAN+rVV10": 1.7, "PBEsol": 1.59, "rev-vdW-DF2": 1.4}}, "agreement_on_the_sign": {"heaped less flat, for the whole cluster (positive if flat is lower)": "too close to tell, as a value is within 0.05 eV of zero", "binding per atom, against lone adatoms": "all 3 methods agree"}, "changes_of_form": ["In rev-vdW-DF2 the heaped cluster became flat."], "structures_in_r²SCAN+rVV10": {"surface_cell_ang": [[12.68, 0.0], [6.34, 10.98]], "flat": {"shape": "three-dimensional", "raised_atoms": 0, "distances_between_neighbours_ang": [2.67, 2.67, 2.69, 2.69, 2.71, 2.71, 2.74], "each_atom's_nearest_in_the_slab_ang": ["S 2.63", "S 3.56", "S 2.60", "S 2.60", "S 2.63"], "heights_over_the_clean_slab's_highest_atom_but_H_ang": [2.44, 3.58, 2.5, 2.5, 2.45], "largest_move_of_a_slab_atom_but_H_ang": 0.02, "bader_charge_e": 0.39, "atoms'_Hirshfeld_moments_muB": [0.1, 0.1, 0.1, 0.1, 0.1], "moment_of_the_cell_muB": 1.0, "highest_filled_and_lowest_empty_level_on_the_mesh_from_the_vacuum_eV": [-4.24, -4.06], "binding_within_the_cluster_lifted_off_and_frozen_eV": 6.77, "binding_of_that_frozen_cluster_to_the_slab_eV": 1.97, "distance_to_its_periodic_image_ang": 7.9, "atoms_from_its_middle_ang": ["Ag 0.24 -2.60 -0.25", "Ag -0.58 -0.33 0.88", "Ag 1.91 -0.49 -0.19", "Ag 0.55 1.89 -0.19", "Ag -2.12 1.53 -0.25"], "nearest_slab_atoms_ang": ["S 1.05 2.44 -2.68", "S 2.64 -0.32 -2.68", "S -2.13 2.44 -2.71", "S 1.05 -3.07 -2.71"]}, "heaped": {"shape": "three-dimensional", "raised_atoms": 1, "distances_between_neighbours_ang": [2.68, 2.69, 2.69, 2.7, 2.74, 2.74, 2.89, 3.05], "each_atom's_nearest_in_the_slab_ang": ["S 2.61", "S 4.12", "S 2.79, S 2.94, S 3.01", "S 2.79, S 2.96, S 3.03", "S 2.61"], "heights_over_the_clean_slab's_highest_atom_but_H_ang": [2.39, 4.11, 2.27, 2.28, 2.38], "largest_move_of_a_slab_atom_but_H_ang": 0.03, "bader_charge_e": 0.5, "atoms'_Hirshfeld_moments_muB": [0.1, 0.1, 0.1, 0.1, 0.1], "moment_of_the_cell_muB": 1.0, "highest_filled_and_lowest_empty_level_on_the_mesh_from_the_vacuum_eV": [-4.14, -3.98], "binding_within_the_cluster_lifted_off_and_frozen_eV": 6.37, "binding_of_that_frozen_cluster_to_the_slab_eV": 2.31, "distance_to_its_periodic_image_ang": 8.9, "atoms_from_its_middle_ang": ["Ag 1.93 -0.55 -0.29", "Ag -0.07 -0.04 1.42", "Ag -0.40 -1.99 -0.42", "Ag -1.94 0.64 -0.40", "Ag 0.47 1.94 -0.31"], "nearest_slab_atoms_ang": ["S 1.33 2.61 -2.68", "S 2.93 -0.15 -2.68", "S -3.38 -0.12 -2.67", "S -1.79 -2.86 -2.67", "S -0.23 -0.13 -2.69", "S 1.36 -2.87 -2.70", "S -1.81 2.61 -2.70"]}}, "lone_adatom": {"binding_against_the_free_atom_eV": {"r²SCAN+rVV10": 0.7, "PBEsol": 0.67, "rev-vdW-DF2": 0.58}, "in_r²SCAN+rVV10": {"each_atom's_nearest_in_the_slab_ang": ["S 2.77, S 2.77, S 2.78"], "heights_over_the_clean_slab's_highest_atom_but_H_ang": [2.1], "largest_move_of_a_slab_atom_but_H_ang": 0.01, "bader_charge_e": 0.21, "atoms'_Hirshfeld_moments_muB": [0.5], "moment_of_the_cell_muB": 1.0, "highest_filled_and_lowest_empty_level_on_the_mesh_from_the_vacuum_eV": [-4.36, -3.91]}}, "free_atom's_unpaired_electrons": {"r²SCAN+rVV10": 1.0, "PBEsol": 1.0, "rev-vdW-DF2": 1.0, "HSE06+D3(BJ)": 1.0}, "bulk_metal_cohesive_energy_eV": {"r²SCAN+rVV10": 3.17, "PBEsol": 3.09, "rev-vdW-DF2": 2.77}, "clean_slab_in_r²SCAN+rVV10": {"band_edges_from_the_vacuum_on_a_3x3_mesh_through_Gamma_eV": [-5.95, -3.98]}, "other_runs": "Those of the lone adatom, the clean slab and the other references are in this pair's record of two atoms, and each smaller cluster's in its own.", "notes_on_the_results": {"doubts": ["The program questioned the state or energy of the flat cluster in rev-vdW-DF2 (unconfirmed_state) and the heaped cluster in r²SCAN+rVV10 (unconfirmed_state)."]}, "run_times": ["relaxations with a learned potential, and not DFT, 5 runs (53 atoms): 1 to 21 s each on one shared H100.", "search for a cluster's structures on the learned potential PET-MAD-S v1.6.0 (53 atoms): 215 s on 8 vCPUs (AMD EPYC).", "search for a cluster's structures on the learned potential PET-OMat-S v1.0.0 (53 atoms): 253 s on 8 vCPUs (AMD EPYC).", "r²SCAN+rVV10 points of a first look at a cluster, in the DFT code, 6 runs (53 atoms): 71 to 249 s each on 8 vCPUs (AMD EPYC, AMD EPYC 9755, Intel Xeon).", "r²SCAN+rVV10 points of a first look at a cluster (first steps chosen on PET-MAD-S v1.6.0, corrected to them), in the DFT code, 4 runs (53 atoms): 74 to 154 s each on 8 vCPUs (AMD EPYC, Intel Xeon).", "r²SCAN+rVV10 points of a first look at a cluster (first steps chosen on PET-OMat-S v1.0.0, corrected to them), in the DFT code, 4 runs (53 atoms): 62 to 164 s each on 8 vCPUs (AMD EPYC, AMD EPYC 9755, Intel Xeon).", "r²SCAN+rVV10 points that relax a cluster, in the DFT code, 3 runs (53 atoms): 79 to 256 s each on 8 vCPUs (AMD EPYC, Intel Xeon).", "r²SCAN+rVV10 points that relax a cluster (first steps chosen on PET-OMat-S v1.0.0, corrected to them), in the DFT code, 2 runs (53 atoms): 58 to 60 s each on 8 vCPUs (AMD EPYC 9755).", "r²SCAN+rVV10 points that relax a cluster (first steps chosen on PET-MAD-S v1.6.0, corrected to them), in the DFT code, 3 runs (53 atoms): 111 to 533 s each on 8 vCPUs (Intel Xeon).", "r²SCAN+rVV10 points that relax a cluster, with the search for lower states, in the DFT code, 2 runs (53 atoms): 230 to 1,329 s each on 16 vCPUs (AMD EPYC, Intel Xeon).", "r²SCAN+rVV10 points that relax a cluster, with the search for lower states (first steps chosen on PET-OMat-S v1.0.0, corrected to them), in the DFT code (53 atoms): 375 s on 16 vCPUs (Intel Xeon).", "r²SCAN+rVV10 points that relax a cluster, with the search for lower states (first steps chosen on PET-MAD-S v1.6.0, corrected to them), in the DFT code (53 atoms): 1,085 s on 16 vCPUs (Intel Xeon).", "PBEsol points that relax a cluster, with the search for lower states, in the DFT code (53 atoms): 106 s on 16 vCPUs (AMD EPYC).", "rev-vdW-DF2 points that relax a cluster, with the search for lower states, in the DFT code (53 atoms): 624 s on 16 vCPUs (AMD EPYC 9755).", "r²SCAN+rVV10 single points of a cluster lifted off its slab, with the search for lower states, in the DFT code, 2 runs (5 atoms): 161 to 184 s each on 8 vCPUs (AMD EPYC 9755).", "PBEsol points that relax a cluster, with the search for lower states (first steps chosen on PET-MAD-S v1.6.0, corrected to them), in the DFT code (53 atoms): 167 s on 16 vCPUs (AMD EPYC).", "rev-vdW-DF2 points that relax a cluster, with the search for lower states (first steps chosen on PET-MAD-S v1.6.0, corrected to them), in the DFT code (53 atoms): 421 s on 16 vCPUs (AMD EPYC)."]}